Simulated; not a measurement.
{"property": "how strain changes a point defect's energies", "host": "bixbyite In2O3", "formula": "In2O3", "defect": "Mg on a site of In paired with Zn on a site of In", "symbol": "Mg_In–Zn_In", "method": "Plane-wave PAW DFT in our DFT code, in a supercell of 160 sites with one k-point away from Γ, Gaussian smearing of 0.01 eV and no symmetry, at 0 K and without vibrations, dispersion or spin–orbit coupling. Each charge starts from its own lowest site, structure and spin, which a search of many sites, rebonded shapes and random moves had found in r²SCAN and HSE06, without strain and with an older build. HSE06 relaxed the atoms to 0.005 eV/Å without strain, and to 0.01 at each strain of the series. DD-r²SCAN and r²SCAN each moved the atoms again, without strain. Each method has its own lattice and elastic constants, and its cutoff's middle is 510 eV in HSE06, 570 eV in DD-r²SCAN and 570 eV in r²SCAN. DD-r²SCAN is a dielectric-dependent global hybrid on r²SCAN, whose 23.2% of exact exchange is the inverse of r²SCAN's optical permittivity. Each relaxed cell was searched for lower electronic states. A strained one starts from the unstrained structure and magnetic order, so another form may come lower under strain. Dipoles come from the stress less the perfect supercell's, averaged over the defect's own symmetry. Charged formation energies have Kumagai and Oba's correction, with r²SCAN's static permittivity and its slope in the strain. Their dipoles take the band edge's own slope, in place of the program's estimated offset.", "known_error": "Against measurements, and as a share of their mean size, HSE06 missed the volumes of 12 dopants in Si, Ge, GaAs and diamond by 20% on average, the pressure shifts of 16 levels in Si, Ge, GaAs and InP by 19%, and the traceless dipoles of 6 defects in Si and diamond by 26%, with every clear sign right. Most of those levels' shifts are largely the band's own. No other host was checked, and so no oxide or nitride.", "definitions": "Strain and stress are positive in tension. The conventional cell's a lies along x and its b in the plane of x and y, and tensors are listed as xx, yy, zz, yz, xz and xy. The elastic dipole is minus the formation energy's slope in the strain, with the atoms' chemical potentials fixed. The relaxation volume is that energy's slope in the pressure, where 1 Å³ is 6.24 meV/GPa. It's the crystal's change of volume at a fixed number of sites. An atom's listed neighbours are only its nearest, and may leave out bonds that are over about a tenth longer. A charged defect's values depend on where its electrons go, and have the Fermi level tied to the valence band's top unless they name the conduction band. Where a strain splits either edge, dipoles and slopes take its mean, while the series takes the highest valence state and the lowest conduction one. Under biaxial strain the crystal is a film on the named plane with a free face, and under uniaxial stress a bar along the named direction with free sides, both by linear elasticity. Slopes are for the printed orientation under each equivalent plane or direction. The series takes at each sign the one that lowers the energy most, as if the defect could turn. Each charge is oriented and turned by itself, so the difference of two charges' printed slopes needn't be a level's. The values hold only for the printed form and its copies under the host's symmetry. Any form on an unlike site or along an unlike bond wasn't strained, though it can lie close in energy and have slopes of the other sign.", "notes": ["At the charge -2: In the search this pair lay above its separated parts at every Fermi level, so it isn't bound, and would last only while they can't move.", "By the search it can also take the charge +1, at which it wasn't strained."], "host_crystal": {"space_group": "Ia-3", "a_b_c_Å": {"HSE06": [10.139, 10.139, 10.139], "DD-r²SCAN": [10.079, 10.079, 10.079], "r²SCAN": [10.157, 10.157, 10.157]}, "volume_per_atom_Å3": {"HSE06": 13.03, "DD-r²SCAN": 12.8, "r²SCAN": 13.1}, "bulk_modulus_GPa": {"HSE06": 171, "DD-r²SCAN": 186, "r²SCAN": 169}, "elastic_constants_in_HSE06_GPa": {"C11": 260, "C12": 127, "C44": 67}, "band_gap_eV": {"HSE06": 2.64, "DD-r²SCAN": 3.67, "r²SCAN": 1.67}, "gap_under_pressure_meV_per_GPa": {"HSE06": 37.1, "DD-r²SCAN": 35.6, "r²SCAN": 33.7}, "dipole_to_add_per_unit_charge_for_the_conduction_band_in_HSE06_eV": [6.3, 6.3, 6.3, 0.0, 0.0, 0.0]}, "states": [{"charge": 0, "net_spin_μB": 0, "structure_in_HSE06": {"point_group_within_0.1_Å": "1", "in_words": "One Mg has 6 O at 2.04 to 2.14 Å, and lies 0.23 Å from a site of In, which in the perfect crystal has 6 neighbours at a mean 2.19 Å. One Zn has 5 O at 1.99 to 2.20 Å, and lies 0.17 Å from a site of In, which in the perfect crystal has 6 neighbours at a mean 2.19 Å. The host's other largest moves are O by 0.82 Å and O by 0.71 Å.", "nearest_atoms_Å": ["Zn 1.28 1.13 -0.22", "Mg -1.28 -1.13 0.22", "O 2.20 2.59 0.78", "O -0.09 0.28 1.10", "O -0.80 -0.70 -1.73", "O 0.23 2.40 -1.46", "O -2.52 -2.56 1.12", "O 0.24 -2.50 0.79", "O -1.90 -1.69 -1.75", "O -2.88 0.17 0.79", "O 2.42 0.25 -1.87", "O 2.67 -0.17 0.88"]}, "Bader_charges_and_volumes_in_HSE06": "Mg +1.76 e and 4.8 Å³; Zn +1.35 e and 10.5 Å³; the perfect host's In +1.97 e and 12.1 Å³; the perfect host's O -1.32 e and 13.6 Å³", "elastic_dipole_eV": {"HSE06": [-9.5, -9.5, -3.5, 0.5, 0.1, -2.3], "DD-r²SCAN": [-10.5, -10.4, -4.4, 0.5, 0.1, -2.5], "r²SCAN": [-10.2, -10.2, -4.4, 0.5, 0.1, -2.1]}, "relaxation_volume_Å3": {"HSE06": -7.0, "DD-r²SCAN": -7.3, "r²SCAN": -7.9}, "slopes_of_the_formation_energy": {"meV_per_%_of_biaxial_strain": {"(0 0 1)": {"HSE06": 157, "DD-r²SCAN": 165, "r²SCAN": 161}, "(0 1 0)": {"HSE06": 37, "DD-r²SCAN": 43, "r²SCAN": 44}, "(1 0 0)": {"HSE06": 36, "DD-r²SCAN": 42, "r²SCAN": 45}}, "meV_per_%_of_strain_under_uniaxial_stress": {"[1 1 0]": {"HSE06": 83, "DD-r²SCAN": 89, "r²SCAN": 83}, "[1 -1 0]": {"HSE06": 23, "DD-r²SCAN": 24, "r²SCAN": 26}, "[1 0 -1]": {"HSE06": 14, "DD-r²SCAN": 16, "r²SCAN": 16}, "[1 0 1]": {"HSE06": 12, "DD-r²SCAN": 13, "r²SCAN": 14}, "[0 1 -1]": {"HSE06": 19, "DD-r²SCAN": 22, "r²SCAN": 22}, "[0 1 1]": {"HSE06": 6, "DD-r²SCAN": 8, "r²SCAN": 9}}}}, {"charge": -2, "net_spin_μB": 0, "structure_in_HSE06": {"point_group_within_0.1_Å": "1", "in_words": "One Zn has 6 O at 2.03 to 2.32 Å, and lies on a site of In, which in the perfect crystal has 6 neighbours at a mean 2.19 Å. One Mg has 6 O at 2.13 to 2.20 Å, and lies on a site of In, which in the perfect crystal has 6 neighbours at a mean 2.18 Å.", "nearest_atoms_Å": ["Zn -0.01 1.39 -1.24", "Mg 0.01 -1.39 1.24", "O -0.93 -0.06 -0.15", "O 0.97 -0.06 -2.39", "O 1.35 -0.02 2.22", "O 1.41 -2.37 -0.07", "O -1.32 -2.82 0.31", "O -1.40 -0.46 2.60", "O 0.96 -2.75 2.67", "O 1.36 2.25 0.28", "O -1.34 2.24 -2.84", "O -1.42 2.70 -0.06", "O 1.44 2.70 -2.49"]}, "Bader_charges_and_volumes_in_HSE06": "Zn +1.37 e and 10.0 Å³; Mg +1.76 e and 5.0 Å³", "elastic_dipole_eV": {"HSE06": [-6.1, -6.0, -6.3, -0.4, 0.2, 0.2], "DD-r²SCAN": [-6.9, -6.8, -7.0, -0.5, 0.1, 0.3], "r²SCAN": [-7.3, -7.3, -7.5, -0.4, 0.3, 0.2]}, "relaxation_volume_Å3": {"HSE06": -5.7, "DD-r²SCAN": -6.0, "r²SCAN": -7.0}, "relaxation_volume_with_the_Fermi_level_at_the_conduction_band_Å3": {"HSE06": -17.6, "DD-r²SCAN": -17.3, "r²SCAN": -17.8}, "slopes_of_the_formation_energy": {"meV_per_%_of_biaxial_strain": {"(0 0 1)": {"HSE06": 60, "DD-r²SCAN": 66, "r²SCAN": 71}, "(0 1 0)": {"HSE06": 65, "DD-r²SCAN": 70, "r²SCAN": 75}, "(1 0 0)": {"HSE06": 63, "DD-r²SCAN": 69, "r²SCAN": 74}}, "meV_per_%_of_strain_under_uniaxial_stress": {"[1 1 0]": {"HSE06": 18, "DD-r²SCAN": 19, "r²SCAN": 22}, "[1 -1 0]": {"HSE06": 23, "DD-r²SCAN": 26, "r²SCAN": 26}, "[1 0 -1]": {"HSE06": 24, "DD-r²SCAN": 26, "r²SCAN": 29}, "[1 0 1]": {"HSE06": 20, "DD-r²SCAN": 22, "r²SCAN": 22}, "[0 1 -1]": {"HSE06": 16, "DD-r²SCAN": 17, "r²SCAN": 20}, "[0 1 1]": {"HSE06": 27, "DD-r²SCAN": 31, "r²SCAN": 31}}}}], "levels": [{"transition": "(0/-2)", "notes": ["These charges' lowest forms are different centres, on unlike sites, along unlike axes or with their parts exchanged. So this level and its shifts hold only if the defect can move from one to the other."], "above_the_valence_band_eV": {"HSE06": 1.72, "DD-r²SCAN": 2.12, "r²SCAN": 0.92}, "growth_of_its_distance_from_the_valence_band_meV_per_GPa": {"HSE06": 4, "DD-r²SCAN": 4, "r²SCAN": 3}, "growth_of_its_distance_from_the_conduction_band_meV_per_GPa": {"HSE06": 33, "DD-r²SCAN": 31, "r²SCAN": 31}}], "agreement_of_the_methods": "Each of the defect's volumes and slopes has 3 methods. Of the 23 that aren't close to zero, they agree on every sign, and their range is a median 14% of the largest size. They agree on the order of the charges' volumes. With r²SCAN in VASP at 600 eV, on the same lattice, elastic constants and k-points, the relaxation volume of the charge 0 is -7.9 Å³ against -7.9, which differs by 1% of the host's volume per atom. Its dipole's components change by up to 0.1 eV and its principal values by 0.1, of at most 12.4.", "series_in_HSE06": {"hydrostatic_pressure": {"volume_change_%": [-1.5, 0.0, 1.5], "pressure_GPa": [2.66, 0.0, -2.47], "band_gap_eV": [2.734, 2.637, 2.543], "charge_0": {"change_in_formation_energy_meV": [-120, 0, 105], "mean_distance_from_Mg_to_its_6_nearest_O_Å": [2.084, 2.097, 2.11], "mean_distance_from_Zn_to_its_5_nearest_O_Å": [2.094, 2.108, 2.123]}, "charge_-2": {"change_in_formation_energy_meV": [-99, 0, 83], "mean_distance_from_Zn_to_its_5_nearest_O_Å": [2.156, 2.172, 2.188], "mean_distance_from_Mg_to_its_6_nearest_O_Å": [2.145, 2.161, 2.177]}, "(0/-2)_between_different_centres_above_the_valence_band_eV": [1.733, 1.723, 1.712]}, "biaxial_strain_on_(0 0 1)_unless_another_is_named": {"strain_%": [-2.0, -1.0, 0.0, 1.0, 2.0], "stress_GPa": [-5.54, -2.7, 0.0, 2.56, 4.99], "volume_change_per_unit_strain": 1.02, "band_gap_eV": [2.72, 2.685, 2.637, 2.558, 2.467], "rise_of_the_valence_top_beyond_its_mean_slope_meV": [38, 15, 0, 13, 33], "charge_0": {"plane": ["(0 0 1)", "(0 0 1)", null, "(1 0 0)", "(1 0 0)"], "change_in_formation_energy_meV": [-343, -164, 0, 28, 40], "mean_distance_from_Mg_to_its_6_nearest_O_Å": [2.087, 2.092, 2.097, 2.108, 2.121], "mean_distance_from_Zn_to_its_5_nearest_O_Å": [2.089, 2.098, 2.108, 2.118, 2.129]}, "charge_-2": {"plane": ["(0 1 0)", "(0 1 0)", null, "(0 0 1)", "(0 0 1)"], "change_in_formation_energy_meV": [-223, -99, 0, 28, 28], "mean_distance_from_Zn_to_its_5_nearest_O_Å": [2.154, 2.163, 2.172, 2.186, 2.201], "mean_distance_from_Mg_to_its_6_nearest_O_Å": [2.141, 2.151, 2.161, 2.173, 2.185]}, "(0/-2)_between_different_centres_above_the_valence_band_eV": [1.783, 1.755, 1.723, 1.723, 1.717]}, "uniaxial_stress_along_[1 1 0]_unless_another_is_named": {"strain_%": [-1.0, 0.0, 1.0], "stress_GPa": [-1.81, 0.0, 1.74], "volume_change_per_unit_strain": 0.35, "band_gap_eV": [2.654, 2.637, 2.612], "rise_of_the_valence_top_beyond_its_mean_slope_meV": [5, 0, 3], "charge_0": {"direction": ["[1 1 0]", null, "[0 1 1]"], "change_in_formation_energy_meV": [-86, 0, 3], "mean_distance_from_Mg_to_its_6_nearest_O_Å": [2.097, 2.097, 2.101], "mean_distance_from_Zn_to_its_5_nearest_O_Å": [2.106, 2.108, 2.11]}, "charge_-2": {"direction": ["[0 1 1]", null, "[0 1 -1]"], "change_in_formation_energy_meV": [-42, 0, 6], "mean_distance_from_Zn_to_its_5_nearest_O_Å": [2.163, 2.172, 2.17], "mean_distance_from_Mg_to_its_6_nearest_O_Å": [2.157, 2.161, 2.164]}, "(0/-2)_between_different_centres_above_the_valence_band_eV": [1.745, 1.723, 1.724]}}, "run_times": ["HSE06 relaxation and search for lower states of the perfect supercell, in our DFT code (160 atoms): 33 s on one H200.", "HSE06 relaxation and search for lower states, in our DFT code, 2 runs (160 atoms): 34 to 43 s each on one H100.", "HSE06 relaxations and searches for lower states under strain of the perfect supercell, in our DFT code (160 atoms): 53 s on one H100.", "HSE06 relaxations and searches for lower states under strain of the perfect supercell, in our DFT code, 6 runs (160 atoms): 51 to 116 s each on one H200.", "HSE06 relaxations and searches for lower states under strain, in our DFT code, 2 runs (160 atoms): 229 to 243 s each on one H100.", "DD-r²SCAN relaxation and search for lower states of the perfect supercell, in our DFT code (160 atoms): 50 s on one H100.", "DD-r²SCAN relaxation and search for lower states, in our DFT code, 2 runs (160 atoms): 46 to 48 s each on one H100.", "r²SCAN relaxation and search for lower states of the perfect supercell, in our DFT code (160 atoms): 91 s on 16 vCPUs (AMD EPYC).", "r²SCAN relaxation and search for lower states, in our DFT code, 2 runs (160 atoms): 132 to 156 s each on 16 vCPUs (AMD EPYC 9755, Intel Xeon 6975P-C)."]}